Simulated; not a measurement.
{"series": "Single impacts of Ar on bare Cu(100), along the normal, aimed at a point 0.1 Å from the highest Cu atom", "what_changes": "the impact's energy", "about": "These values are gathered from the members' own records, and the series may have further members that aren't given here. A pair of members is compared in the methods that have both. The methods disagree on it if two put it in opposite orders, each by more than any stated margin, and it's otherwise too close to tell if one is within that margin. Signs are counted likewise. A percentage is null where the mean size is within the margin. Agreement between methods doesn't show that they're right.", "quantities": [{"quantity": "the share of its energy that the projectile takes away, in %", "methods_and_checks": ["Each value is from one trajectory of a neutral atom into a slab at rest, by Born–Oppenheimer dynamics in VASP in the functional that is named. In r²SCAN this method passed our check against measured scattering and trapping of noble gases on Pt and W, which doesn't test damage or sputtering. The periodic cells are small, which can change what leaves and the damage. Such cells were tested against much larger ones with Ar, on a learned potential. Where either cell lost an atom off its top, both lost as many in about 70%. The counts of broken bonds differed by 28% of their mean. Bonds are judged by distance."], "members": [{"member": "25 eV", "note": "In r²SCAN: The Ar is reflected, and keeps 3.02 eV (12.1% of its energy). Nothing else leaves within 537 fs. Once relaxed, atoms of the slab that have moved by over 1 Å: 2 Cu (the deepest began 1.8 Å beneath the host's top), of which 2 took a like atom's place. The furthest move is 2.54 Å. Bonds between its remaining atoms that are broken: 10 Cu–Cu. New ones: 10 Cu–Cu (2.50 to 2.55 Å). That is only a rearrangement, within 0.2 eV of the untouched slab's energy.", "r²SCAN": 12.1}, {"member": "50 eV", "note": "In r²SCAN: The Ar is reflected, and keeps 4.91 eV (9.8% of its energy). Nothing else leaves within 184 fs. The impact reaches the slab's back, so the slab wasn't relaxed. Its own record lists a doubt.", "r²SCAN": 9.8}]}, {"quantity": "the projectile's greatest depth beneath the host's highest atom, in Å", "methods_and_checks": ["Each value is from one trajectory of a neutral atom into a slab at rest, by Born–Oppenheimer dynamics in VASP in the functional that is named. In r²SCAN this method passed our check against measured scattering and trapping of noble gases on Pt and W, which doesn't test damage or sputtering."], "members": [{"member": "25 eV", "r²SCAN": -1.22}, {"member": "50 eV", "note": "Its own record lists a doubt.", "r²SCAN": -1.05}]}, {"quantity": "the greatest kinetic energy of any of the slab's atoms, in eV", "methods_and_checks": ["Each value is from one trajectory of a neutral atom into a slab at rest, by Born–Oppenheimer dynamics in VASP in the functional that is named. In r²SCAN this method passed our check against measured scattering and trapping of noble gases on Pt and W, which doesn't test damage or sputtering."], "members": [{"member": "25 eV", "r²SCAN": 18.98}, {"member": "50 eV", "note": "Its own record lists a doubt.", "r²SCAN": 41.15}]}, {"quantity": "the potential energy at the step with the greatest force on the projectile, in eV", "methods_and_checks": ["Single points in VASP on structures from one r²SCAN trajectory for each member, counted from the slab at rest and the projectile far away. All the methods share those structures, and what an impact leaves is partly chance, so their agreement doesn't make a jump between members a trend. No such energy has been checked against a measurement."], "members": [{"member": "25 eV", "r²SCAN": 16.02, "r²SCAN+rVV10": 15.84, "PBEsol": 15.43, "RPBE": 16.94}, {"member": "50 eV", "note": "Its own record lists a doubt.", "r²SCAN": 31.75, "r²SCAN+rVV10": 31.55, "PBEsol": 30.91, "RPBE": 32.75}], "agreement": {"margin": 0.2, "all methods": {"on_each_member's_sign": {"agree": 2, "disagree": 0}, "on_each_pair's_order": {"agree": 1, "disagree": 0}}, "r²SCAN+rVV10 against r²SCAN": {"on_each_member's_sign": {"agree": 2, "disagree": 0}, "on_each_pair's_order": {"agree": 1, "disagree": 0}, "mean_difference": -0.19, "mean_absolute_difference_as_percent_of_the_mean_size": 0.8, "mean_absolute_difference_in_changes_between_members_as_percent_of_their_mean_size": 0.1}, "PBEsol against r²SCAN": {"on_each_member's_sign": {"agree": 2, "disagree": 0}, "on_each_pair's_order": {"agree": 1, "disagree": 0}, "mean_difference": -0.715, "mean_absolute_difference_as_percent_of_the_mean_size": 3.0, "mean_absolute_difference_in_changes_between_members_as_percent_of_their_mean_size": 1.6}, "RPBE against r²SCAN": {"on_each_member's_sign": {"agree": 2, "disagree": 0}, "on_each_pair's_order": {"agree": 1, "disagree": 0}, "mean_difference": 0.96, "mean_absolute_difference_as_percent_of_the_mean_size": 4.0, "mean_absolute_difference_in_changes_between_members_as_percent_of_their_mean_size": 0.5}}}]}